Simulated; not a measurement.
{"formula": "Bi4CoS7", "space_group": "C2/m", "property": "magnetic ground state among collinear orders", "method": {"name": "r²SCAN", "program": "dft", "known_error": "On insulators without a U in our tests, it told rightly whether a magnet has a net moment or is an antiferromagnet in 124 of 135, missed measured ordered moments by 0.4 μB on average, and gave an order to 9 of 22 that really have none. Its competing phases and elements may have used any of our builds. Put on one zero, their energies agreed within 0.13 meV per atom in nine of ten, but about one magnetic run in fifty ended in another state."}, "notes": ["The moments are spins alone, and a site's is that within a sphere whose radius is about 0.4 of its atom's shortest bond.", "A label such as S4 counts that element's sites, in the structure's order.", "The values with spin–orbit coupling rest on a further run, with no atom moved and the spins started along c. All the others leave it out.", "The ground state's two gaps alone don't show whether spin–orbit coupling has inverted the bands.", "r²SCAN's large moments can open a gap in a chalcogenide or pnictide of Fe, Co or Ni that is really a metal, as FeSe is, though a real gap may also be over twice as wide."], "caution": "Some of these results are doubtful; see the notes after them.", "structure": {"cell": {"a": 12.672, "b": 3.971, "c": 11.954, "beta": 104.19}, "sites": [["Bi", "4i", 0.1202, 0, 0.422], ["Bi", "4i", 0.3199, 0, 0.1579], ["Co", "2a", 0, 0, 0], ["S", "2d", 0, 0.5, 0.5], ["S", "4i", 0.0291, 0, 0.8125], ["S", "4i", 0.2517, 0, 0.6389], ["S", "4i", 0.3561, 0, 0.9522]], "relaxed_in": "r²SCAN", "starting_structure": "a guess, made by putting other elements into another crystal's structure, and relaxing or resizing it with learned potentials"}, "values": {"magnetic_order": "antiferromagnetic", "kind_of_order_is_decided_in_this_method": true, "net_moment_μB_per_formula_unit": 0.0, "site_moments_μB": {"Co": [2.46, -2.46], "S4": [0.06, -0.06]}, "with_spin_orbit": {"sizes_of_spin_moments_μB": {"Co": 2.45}}, "without_it_on_the_same_k_points": {"sizes_of_spin_moments_μB": {"Co": 2.46}}, "list_of_orders": [{"order": "the ground state's order (spins opposed in none of the Co–Co pairs at 3.97 Å, all at 6.64 Å and none at 11.95 Å)", "energy_meV_per_magnetic_atom": -13.3}, {"order": "spins opposed in none of the Co–Co pairs at 3.97 Å, all at 6.64 Å and all at 11.95 Å", "energy_meV_per_magnetic_atom": -10.2}, {"order": "spins opposed in all of the Co–Co pairs at 3.97 Å, half at 6.64 Å and all at 11.95 Å", "energy_meV_per_magnetic_atom": -6.4}, {"order": "spins opposed in all of the Co–Co pairs at 3.97 Å, half at 6.64 Å and none at 11.95 Å", "energy_meV_per_magnetic_atom": -6.1}, {"order": "parallel spins", "energy_meV_per_magnetic_atom": 0}]}, "ground_state": {"method": "r²SCAN", "program": "dft", "energy_above_hull_meV_per_atom": 47}, "notes_on_the_results": {"notes": ["By their coarse meshes of k-points, the list's energies can be several meV off.", "Spins are parallel out to 3.97 Å, and opposed in all of the Co–Co pairs at 6.64 Å and in none at 7.94 Å. The spins form alternating (100) layers, 6.1 Å apart.", "This is the lowest state found from seven collinear starts. The list's distances and energies, per Co, are from rougher runs with fewer k-points, on the structure relaxed from parallel spins. With the full k-points, and relaxed only where that promised a gain, this state lies 14.0 meV per Co below parallel spins. Relaxing this order promised next to no gain, so its structure is the one to which the parallel start relaxed. The list leaves out further states, from −0.1 up."]}}